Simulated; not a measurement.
{"film": "amorphous InGaZnO₄ of low density (5.53 g/cm³)", "defect": "one Cl in place of an O", "series": "Cl atoms in place of O in amorphous InGaZnO₄ of low density (5.53 g/cm³), from site to site", "method": "Plane-wave PAW DFT in our DFT code, at the one k-point (¼, ¼, ¼) and at the film's own fixed lattice. r²SCAN found the structures, with the middle of a smooth cutoff at 330 eV in the searches and then at 540 eV. HSE06, DD-PBE0 and HISS are single points at those structures, at 510 eV. DD-PBE0 has 1/ε∞ = 0.292 of exact exchange, by the film's calculated ε∞, and HISS is a double range-separated hybrid. An even number of electrons was relaxed without spin, and then tested for a lower magnetic state in r²SCAN, but not in the hybrids. \"HSE06, relaxed\" is no single point, but has each structure converged again in HSE06. At each charge DFT relaxed starting structures about the site. Where a first round of those gave a form of the wanted sort, with an even number of electrons, a learned potential proposed more. The lowest form of that sort was taken, which needn't be the lowest in the cell. Where hops were searched, it then settled, step by step, into any lower minimum that it reaches with its charge kept, either over less than 0.2 eV or, if that minimum is no hop away, by a way no higher than its lowest hop. The film wasn't annealed about it. At +1 it's the ion Cl⁻ at the chosen O's site, or within 2.5 Å of it. At −1, r²SCAN searched for a form that traps two further electrons on metals, of which one lies within 4.2 Å of that site or of the ion. Where there is none, or the level (+1/−1) lies over the conduction edge, it's a shallow donor as far as this search shows, and any such trap is at most metastable. Its starts had the ion at or beside its site, so that form and level are for an ion that has had no time to diffuse away. Parting into a neutral vacancy and a distant ion is often lower, and is estimated apart, where both were calculated. That adds the vacancy's formation energy to that of the added ion that is its cell's lowest in r²SCAN, with no interaction or barrier. Charge 0 wasn't searched, since all three traps of one electron that we tested gave it to the band in a larger cell. A hop moves the defect by over 1.5 Å, or changes which anions are bonded to each other. It keeps its charge all the way, and in r²SCAN has a barrier back of at least 0.15 eV. Ways on which the charge leaves for a band weren't aimed at, and don't count. A move of under 2.5 Å counts only if the ion both loses a metal and gains one. Changing places with an O was hardly searched. A hop may only cross the void that it's in, and leaving that can take several times as much, so the lowest doesn't show how mobile it is. Its hops were aimed at places between the film's atoms. Most leave its own site vacant, though an O may move in. Those by way of a second vacancy, which may be far lower, weren't searched. A hop's barrier is r²SCAN's highest saddle over the start, with no zero-point energy or correction for images. Where it has several, those within 0.1 eV of that one were tested too, and some lower ones, as where its prefactor is large. Its rate adds the waiting time over any of them that lengthens the wait by a quarter or more in some method. An untested one may still be the slowest. A rate is along that one way, and counts no time in any minimum but the start. A hop's end may fall further. A single hop may be undone, so these aren't the activation energies of diffusion. Climbing-image nudged elastic bands (NEBs) ran towards the likeliest neighbouring minima. A saddle was sought at each hump, and any that converged was relaxed down both sides, until saddles, or NEBs with no hump, joined the two ends, or a few rounds had run. The lowest hops found are given, with each sort of end in turn. Rates are from harmonic transition-state theory with quantum modes and no thermal expansion, times Skodje and Truhlar's tunnelling factor for a parabolic barrier. A prefactor is one saddle's rate divided by exp(−barrier/kT), so it includes the zero-point energy, which the barrier leaves out. Every method's rate has r²SCAN's prefactor, in which any other mode within 15 cm⁻¹ of zero counts as 15. The modes are the whole cell's, at the lower cutoff. Structures and charges are r²SCAN's. A way that was still unjoined after a few rounds of NEBs was dropped, unless those put it under every joined hop, in which case more were run. In, Ga and Zn count as bonded to O, F or N within 2.65, 2.35 and 2.5 Å, and to Cl within 0.35 more. Two anions are bonded within 2.1 Å, or 2.3 with Cl. A metal's count of O leaves out an added O₂. Its bond to O is broken or made if it passes that length by 0.15 Å on both sides.", "film's_making": "The film is modelled by 8 cubic, periodic and stoichiometric cells of 168 atoms, with no surface and no hydrogen of their own. A learned potential cooled each from a melt, at 10 K/ps from 1,900 to 700 K, in a swollen box that it then released, which left it less dense, with wider voids. r²SCAN relaxed the cells to zero pressure, though a cube keeps a shear stress of about 1 GPa, and aged them: it put a vacancy (neutral, and +2) or a proton at each O, or a hydride beside each metal atom, relaxed, undid that and relaxed again, and kept any form that was over 0.04 eV lower with no O–O or metal–metal bond. A wider search can still find lower ones. A sputtered or ALD film isn't made so, and its structure may differ.", "known_errors": "At 14 sites of seven such defects in two compositions, r²SCAN's search was repeated with about twice the starts and paths. Two, of F and Cl in an O's place, found lower starts and hadn't ended. Of the others' 14 lowest barriers, eight stayed within 0.05 eV, and six fell, by 3 to 23%, so a lower hop is often missed. Converged again in cells four times as large, in r²SCAN at the lower cutoff, 13 barriers moved by 0.06 eV (root mean square; 4% of their mean), and one of them by about 20%. Another, which moves 26 atoms, didn't converge there. At the same structures, 94 r²SCAN barriers, none of them O₂'s, differed in VASP by 0.05 eV (root mean square; 4% of their mean), and the oxide ion's by 9%. Against the RPA at the same structures, 131 barriers of F, Cl, N₂ and the oxide ion differed by 8% in r²SCAN, 4% in HSE06, 5% in DD-PBE0 and 14% in HISS (root mean squares, over their mean of 1.3 eV). These defects' prefactors weren't tested, and nor was the harmonic approximation.", "lab_check": "We know of no measured barrier or rate that is surely this defect's, so these values are unchecked.", "cell": {"atoms": "In24 Ga24 Zn24 O96", "side_Å": 13.14, "film's_density_g/cm³": 5.53}, "site": "cell 7, site 136 (InGaZn), an O that was chosen at random, apart from its cell's others", "charges": [{"charge": "+1", "start": {"it_is": "a chloride ion", "its_anions": [{"atom": "Cl", "its_metals_(and_how_many_O_each_has)": "Zn at 2.37 Å (3 O), In at 2.70 Å (5 O), In at 2.99 Å (4 O)", "Bader_charge_e": -0.67}]}, "search": "18 relaxations at neighbouring places, 18 NEBs and 17 saddles, some of which may be the same", "hops": [{"hop": "Cl moves to another place", "its_move_Å": 3.76, "its_metals": {"kept": "In", "lost": "InZn", "gained": "InZn"}, "from_its_site_at_the_start_and_the_end_Å": [0.4, 4.0], "an_O_ends_within_1_Å_of_where_it_was": false, "saddles_on_the_way": 1, "film's_change": {"furthest_move": "Cl by 3.76 Å", "move_over_0.5_Å": "1 Cl and 2 O", "bonds_broken": "1 In–O", "bonds_made": "1 In–O"}, "saddle": {"its_unstable_mode_moves_most": "Cl", "its_anions": [{"atom": "Cl", "its_metals_(and_how_many_O_each_has)": "Zn at 2.33 Å (4 O), In at 2.39 Å (4 O)", "Bader_charge_e": -0.62}], "atoms_within_3.5_Å_of_the_moving_Cl_xyz": "Cl 0.00 0.00 0.00; Zn -1.54 1.43 1.00; In 0.66 -0.03 -2.30; O 0.07 1.28 2.39; O 1.71 -1.78 -1.68; Ga 0.18 -0.47 3.06; O -1.30 0.86 -2.75; O -1.48 -2.58 -1.22; O 1.81 -1.33 2.59; O -1.19 -1.75 2.77", "imaginary_wavenumber_cm⁻¹": 56}, "end": {"it_is": "a chloride ion", "its_anions": [{"atom": "Cl", "its_metals_(and_how_many_O_each_has)": "Zn at 2.31 Å (4 O), In at 2.51 Å (4 O), In at 2.73 Å (5 O)", "Bader_charge_e": -0.61}]}, "end_over_the_start_eV": {"r²SCAN": 1.22, "HSE06": 1.24, "DD-PBE0": 1.25, "HISS": 1.27, "HSE06, relaxed": 1.25}, "barrier_eV": {"r²SCAN": 1.4, "HSE06": 1.5, "DD-PBE0": 1.52, "HISS": 1.63, "HSE06, relaxed": 1.52}, "barrier's_range_across_methods": {"eV": 0.23, "percent_of_their_mean": 15}, "zero-point_change_eV": -0.01, "rates": {"100 °C": {"prefactor_THz": 1.8, "log10_of_the_rate_per_second": {"r²SCAN": -6.6, "HSE06": -8.0, "DD-PBE0": -8.3, "HISS": -9.8, "HSE06, relaxed": -8.2}, "range_in_decades": 3.1}, "250 °C": {"prefactor_THz": 1.8, "log10_of_the_rate_per_second": {"r²SCAN": -1.2, "HSE06": -2.2, "DD-PBE0": -2.4, "HISS": -3.5, "HSE06, relaxed": -2.4}, "range_in_decades": 2.2}, "400 °C": {"prefactor_THz": 1.8, "log10_of_the_rate_per_second": {"r²SCAN": 1.8, "HSE06": 1.0, "DD-PBE0": 0.9, "HISS": 0.0, "HSE06, relaxed": 0.9}, "range_in_decades": 1.7}}}]}], "note_on_the_runs": "A run of rough relaxations has up to four, with the time of all and the steps of the longest.", "run_times": ["rough r²SCAN relaxations of a search, in our DFT code, 5 runs (168 atoms): 472 to 1,751 s each on 4 vCPUs (AMD EPYC, Intel Xeon).", "rough r²SCAN bands, with their saddles and descents, in our DFT code, 18 runs (168 atoms): 337 to 3,066 s each on 4 vCPUs (AMD EPYC, AMD EPYC 9755, Intel Xeon).", "r²SCAN saddle search and single point, in our DFT code (168 atoms): 301 s on 8 vCPUs (AMD EPYC 9755).", "single points in HSE06, DD-PBE0, HISS, with the search for lower states, in our DFT code, 2 runs (168 atoms): 44 to 50 s each on one H100.", "HSE06 saddle search and single point, in our DFT code (168 atoms): 32 s on one H100.", "r²SCAN relaxation and single point, in our DFT code (168 atoms): 304 s on 8 vCPUs (AMD EPYC 9755).", "HSE06 relaxation and single point, in our DFT code (168 atoms): 40 s on one H100.", "the whole cell's rough r²SCAN force constants, by finite differences, in our DFT code, 2 runs (168 atoms): 191 to 211 s each on one H100."]}